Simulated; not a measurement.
{"series": "Slip in wurtzite BN", "what_changes": "the fault or slip", "about": "These values are gathered from the members' own records, and the series may have further members that aren't given here. A pair of members is compared in the methods that have both. The methods disagree on it if two put it in opposite orders, each by more than any stated margin, and it's otherwise too close to tell if one is within that margin. Signs are counted likewise. A percentage is null where the mean size is within the margin. Agreement between methods doesn't show that they're right.", "quantities": [{"quantity": "the highest energy on the straight path, in mJ/m²", "methods_and_checks": ["r²SCAN relaxed a member in the DFT code, with plane waves and PAW, and any other functional is a single point on that structure, scaled to its own volume but for HSE06 and TASK. The energy of slip hasn't been checked against measurements."], "members": [{"member": "slip by 1/3[-1 -1 2 3] on (1 1 -2 2)", "r2SCAN": 7121.0, "HSE06": 7346.0, "PBEsol": 7082.0, "LDA": 7395.0}, {"member": "slip by 1/3[-1 2 -1 0] on (1 0 -1 0)", "note": "The free path has a cusp or a jump between two of its points, so its true top may lie between them.", "r2SCAN": 5782.0, "HSE06": 6114.0, "PBEsol": 5940.0, "LDA": 6244.0}, {"member": "slip by 1/3[-1 2 -1 0] on (1 0 -1 0), between its closer planes", "r2SCAN": 4549.0, "HSE06": 4788.0, "PBEsol": 4701.0, "LDA": 4930.0}, {"member": "slip by 1/3[1 -1 0 0] on (0 0 0 1), in the glide set", "r2SCAN": 3448.0, "HSE06": 3579.0, "PBEsol": 3499.0, "LDA": 3664.0}, {"member": "slip by 1/3[2 -1 -1 0] on (0 0 0 1), in the shuffle set", "r2SCAN": 7544.0, "HSE06": 7798.0, "PBEsol": 7194.0, "LDA": 7457.0}, {"member": "slip by [0 0 0 1] on (1 0 -1 0)", "note": "The straight path has a cusp or a jump between two of its points, so its true top may lie between them. On the straight path the crystal came apart at 0.25 and 0.31 of the vector, so the energy there is that of two constrained faces, and no barrier to slip.", "r2SCAN": 8531.0, "HSE06": 8657.0, "PBEsol": 8072.0, "LDA": 8324.0}], "agreement": {"margin": 5.0, "all methods": {"on_each_member's_sign": {"agree": 6, "disagree": 0}, "on_each_pair's_order": {"agree": 15, "disagree": 0}}, "HSE06 against r2SCAN": {"on_each_member's_sign": {"agree": 6, "disagree": 0}, "on_each_pair's_order": {"agree": 15, "disagree": 0}, "mean_difference": 218.0, "mean_absolute_difference_as_percent_of_the_mean_size": 3.5, "mean_absolute_difference_in_changes_between_members_as_percent_of_their_mean_size": 4.0}, "PBEsol against r2SCAN": {"on_each_member's_sign": {"agree": 6, "disagree": 0}, "on_each_pair's_order": {"agree": 15, "disagree": 0}, "mean_difference": -81.2, "mean_absolute_difference_as_percent_of_the_mean_size": 3.3, "mean_absolute_difference_in_changes_between_members_as_percent_of_their_mean_size": 13.1}, "LDA against r2SCAN": {"on_each_member's_sign": {"agree": 6, "disagree": 0}, "on_each_pair's_order": {"agree": 15, "disagree": 0}, "mean_difference": 173.0, "mean_absolute_difference_as_percent_of_the_mean_size": 4.4, "mean_absolute_difference_in_changes_between_members_as_percent_of_their_mean_size": 13.5}}}, {"quantity": "the highest energy on the path that relaxes sideways, in mJ/m²", "methods_and_checks": ["r²SCAN relaxed a member in the DFT code, with plane waves and PAW, and any other functional is a single point on that structure, scaled to its own volume but for HSE06 and TASK. The energy of slip hasn't been checked against measurements."], "members": [{"member": "slip by 1/3[-1 -1 2 3] on (1 1 -2 2)", "r2SCAN": 6494.0, "HSE06": 6698.0, "PBEsol": 6561.0, "LDA": 6882.0}, {"member": "slip by 1/3[-1 2 -1 0] on (1 0 -1 0)", "note": "The free path has a cusp or a jump between two of its points, so its true top may lie between them.", "r2SCAN": 4050.0, "HSE06": 4270.0, "PBEsol": 4376.0, "LDA": 4725.0}, {"member": "slip by 1/3[-1 2 -1 0] on (1 0 -1 0), between its closer planes", "r2SCAN": 3204.0, "HSE06": 3386.0, "PBEsol": 3409.0, "LDA": 3600.0}, {"member": "slip by 1/3[2 -1 -1 0] on (0 0 0 1), in the shuffle set", "r2SCAN": 7141.0, "HSE06": 7351.0, "PBEsol": 6776.0, "LDA": 7027.0}], "agreement": {"margin": 5.0, "all methods": {"on_each_member's_sign": {"agree": 4, "disagree": 0}, "on_each_pair's_order": {"agree": 6, "disagree": 0}}, "HSE06 against r2SCAN": {"on_each_member's_sign": {"agree": 4, "disagree": 0}, "on_each_pair's_order": {"agree": 6, "disagree": 0}, "mean_difference": 204.0, "mean_absolute_difference_as_percent_of_the_mean_size": 3.9, "mean_absolute_difference_in_changes_between_members_as_percent_of_their_mean_size": 0.8}, "PBEsol against r2SCAN": {"on_each_member's_sign": {"agree": 4, "disagree": 0}, "on_each_pair's_order": {"agree": 6, "disagree": 0}, "mean_difference": 58.2, "mean_absolute_difference_as_percent_of_the_mean_size": 4.6, "mean_absolute_difference_in_changes_between_members_as_percent_of_their_mean_size": 15.5}, "LDA against r2SCAN": {"on_each_member's_sign": {"agree": 4, "disagree": 0}, "on_each_pair's_order": {"agree": 6, "disagree": 0}, "mean_difference": 336.0, "mean_absolute_difference_as_percent_of_the_mean_size": 7.5, "mean_absolute_difference_in_changes_between_members_as_percent_of_their_mean_size": 16.7}}}]}